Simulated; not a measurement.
{"material": "C2/m As₂Te₃(201) on P-4m2 AlInP₂(100) [zincblende (110)]", "family": "junctions of semiconductors and insulators", "design": {"substrate": "AlInP2", "film": "As2Te3", "fit": 1}, "method": "One abrupt interface between two stoichiometric slabs in vacuum, at 0 K, with the film strained to the substrate. Indices are on the axes of each space group's standard setting. Each crystal was relaxed beforehand in r²SCAN+rVV10 in VASP. The learned potential PET-MAD ranked its faces and endings, and with D3 chose the arrangement, and but for magnetic metals and some other magnets set the film's thinning and inner displacements and each slab's far face, which DFT holds as they are. r²SCAN+rVV10 in our DFT code (PAW, 480 eV, dipole correction) relaxed up to 6 Å on each side of the interface, and the same atoms of each slab alone, for up to three pairs of endings. The values are those of the pair with the highest work of separation less the cost of its two cuts, which is the potential's less what the bare slabs gain in DFT. Band edges are those of the unstrained bulk crystals in HSE06, plus any spin–orbit shift from r²SCAN in VASP, lined up by the atoms' potentials in each slab's middle, and followed to the interface along any field there.", "check_against_measurements": {"summary": "The valence offsets were compared with published measurements on 103 pairs, whatever face was measured, and the conduction offsets on 40, many of them derived from measured gaps. They were 0.91 and 0.93 eV off (root mean square). Half of the valence offsets were within 0.38 eV, but 19 missed by over 1 eV, and the worst by 3.9 eV. Sorted afterwards, those with a face that is said to be made neutral by a partly filled plane, or with a warning of a field, did no better than predicting no change, and those with a gap of over 6 eV were about 1.2 eV off. The work and the dipole are unchecked. About a fifth of the library was added after this comparison: most of its magnets, ordered alloys and semimetals, every crystal of over 24 atoms, and those with Pr, Nd or a noble gas.", "properties": {"valence offset": {"bar": "missed, with a mean error in a change of 0.92 eV, against a bar of 0.35 and 1.76 for predicting no change", "least_change_taken_as_resolved": "0.95 eV"}, "conduction offset": {"bar": "missed, with a mean error in a change of 0.70 eV, against a bar of 0.35 and 1.42 for predicting no change", "least_change_taken_as_resolved": "0.95 eV"}}}, "known_limit": "Our DFT code often warns that a k-mesh, which is shifted off Γ, lacks the crystal's symmetry. For 107 bulk crystals with that warning, the HSE06 gaps were within 0.1 eV of VASP's. Its effect on the slabs is untested.", "warnings": ["Spin–orbit coupling may close or invert As₂Te₃'s gap, which these edges don't allow for, so they may be out by a few tenths of an eV.", "Under this face, AlInP₂'s ordered cell has planes with unlike shares of In and Al, where a random alloy's are alike. So its bare levels and the values belong to this ordering and ending, and needn't be the alloy's.", "AlInP₂ is a small ordered cell, which stands for a crystal whose mixed atoms are usually disordered. Its gap and band edges may differ from a random one's by a few tenths of an eV.", "Nothing tests how far the two crystals would react in time, or whether this interface could be grown. Other faces, endings or oxygen contents can give very different values."], "substrate": {"formula": "AlInP2", "space_group": "P-4m2", "lattice_lengths_A": [4.0, 4.0, 5.688], "face": "(100)", "cells_in_the_ending": 1, "outer_planes_before_relaxing": "AlP, InP at 2.0 Å", "on_the_relaxed_bare_face": "each element's outermost atom lies at a depth of 0.0 Å for P, 0.7 Å for Al and 2.1 Å for In", "hse06_gap_eV": 2.19, "r2scan_rvv10_gap_without_spin_orbit_coupling_eV": 1.84, "spin_orbit_coupling_included": true, "bare_ionisation_energy_eV": 5.94, "bare_electron_affinity_eV": 3.76}, "film": {"formula": "As2Te3", "space_group": "C2/m", "lattice_lengths_A": [14.653, 4.022, 10.022], "face": "(201)", "cells_in_the_ending": 1, "outer_planes_before_relaxing": "Te, Te at 0.6 Å, AsTe at 1.3 Å, As at 1.9 Å", "on_the_relaxed_bare_face": "each element's outermost atom lies at a depth of 0.0 Å for Te and 1.3 Å for As", "note": "The lattice lengths are the unstrained crystal's, and the bare levels the strained film's.", "hse06_gap_eV": 0.67, "r2scan_rvv10_gap_without_spin_orbit_coupling_eV": 0.57, "spin_orbit_coupling_included": true, "bare_ionisation_energy_eV": 4.97, "bare_electron_affinity_eV": 4.3}, "fit": "3 cells of As₂Te₃(201) on 7 of AlInP₂(100), with [010] along [012], in 159.2 Å² and 260 atoms; the film is strained by +4.0% and −1.5% in the plane and +0.1% along its normal", "values": {"valence_offset_eV": 0.52, "conduction_offset_eV": -1.0, "work_of_separation_J_per_m2": 0.31, "shortest_distance_across_A": 2.47, "interface_dipole_eV": -0.46, "alignment": "straddling (type I), with the lower conduction edge in As₂Te₃ and the higher valence edge in As₂Te₃"}, "standard_errors": {"work_of_separation_J_per_m2": 0.05, "valence_offset_eV": 0.06, "conduction_offset_eV": 0.06, "interface_dipole_eV": 0.15, "shortest_distance_across_A": 0.01}, "definitions": {"valence_offset_eV": "The film's valence edge less the substrate's.", "conduction_offset_eV": "The film's conduction edge less the substrate's.", "work_of_separation_J_per_m2": "The energy to part the interface into two relaxed slabs, with the film still strained.", "shortest_distance_across_A": "The shortest distance between an atom of the substrate and one of the film.", "interface_dipole_eV": "How far joining raises the film's levels against the substrate's, from where a common vacuum level puts them.", "standard_errors": "Rough allowances for tied endings, a field in a slab, charge in r²SCAN's bands or a semimetal's gap on the k-mesh. They aren't statistical, and leave out the method's own error."}, "search": ["the learned potential PET-MAD, with D3's dispersion, relaxed 32 placings of 2 pairs of endings, and has a work of separation of 0.30 J/m² for this one", "AlInP₂ ends, before relaxing and in one cell of its face, in AlP, InP at 2.0 Å", "As₂Te₃ ends, before relaxing and in one cell of its face, in Te, Te at 0.6 Å, AsTe at 1.3 Å, As at 1.9 Å", "AlInP₂'s indices are on its ordered cell's axes, and its (100) is the (110) face of its parent zincblende"], "other_endings": ["in the same DFT with AlInP₂ ending in InP, AlP at 2.0 Å, which ranks 0.10 J/m² behind: valence offset +0.65 eV, conduction offset −0.88 eV, dipole −0.16 eV and work of separation 0.21 J/m², with a bare ionisation energy of 5.78 eV for AlInP₂ and Te–P nearest across (its joined cell's furthest atom, of Te, moved 0.90 Å; less sure, for next to no gap in the joined cell)", "another pair of endings ties with the first, in this ranking or in the potential's alone, so its values could have come first"], "bonding": "shortest distance across 2.47 Å (Te–P, the film's atom first); contacts within 1.17 times their covalent radii and 0.7 Å of both atoms' shortest: Te–P 0.6 per nm² at 2.47 Å, Te–Al 1.9 per nm² at 2.69–2.75 Å", "structure": {"cell_A": [[4.0, 11.376, 0.0], [-11.999, 5.688, 0.0], [0.0, 0.0, 56.0]], "symbols": "In P Al P In P Al P In P Al P In P Al P In P Al P In P Al P In P Al P In P Al P In P Al P In P Al P In P Al P In P Al P In P Al P In P Al P In P Al P In P Al P In P Al P In P Al P In P Al P In P Al P In P Al P In P Al P In P Al P In P Al P In P Al P In P Al P In P Al P In P Al P In P Al P In P Al P In P Al P In P Al P In P Al P In P Al P In P Al P Te Te As Te As As Te As Te Te Te Te As Te As As Te As Te Te Te Te As Te As As Te As Te Te Te Te As Te As As Te As Te Te Te Te As Te As As Te As Te Te Te Te As Te As As Te As Te Te Te Te As Te As As Te As Te Te Te Te As Te As As Te As Te Te Te Te As Te As As Te As Te Te Te Te As Te As As Te As Te Te Te Te As Te As As Te As Te Te Te Te As Te As As Te As Te Te", "substrate_atoms": 140, "positions_from_the_learned_potential_A": [[-8.01, 5.27, 7.74], [-6.0, 9.63, 7.16], [-6.0, 8.51, 9.25], [-8.0, 7.22, 9.3], [-8.0, 5.67, 11.34], [-6.0, 9.79, 11.29], [-6.0, 8.53, 13.31], [-8.0, 7.24, 13.31], [-8.0, 5.69, 15.31], [-6.0, 9.83, 15.31], [-6.0, 8.53, 17.31], [-8.0, 7.24, 17.31], [-8.0, 5.69, 19.31], [-6.0, 9.83, 19.31], [-5.99, 8.5, 21.26], [-8.0, 7.22, 21.33], [-8.05, 5.82, 23.46], [-5.97, 9.81, 23.24], [-6.0, 8.18, 24.91], [-8.01, 7.22, 25.63], [-8.01, 10.95, 7.74], [-6.0, 15.31, 7.16], [-6.0, 14.2, 9.25], [-8.0, 12.9, 9.3], [-8.0, 11.36, 11.34], [-6.0, 15.48, 11.29], [-6.0, 14.22, 13.31], [-8.0, 12.93, 13.31], [-8.0, 11.38, 15.31], [-6.0, 15.51, 15.31], [-6.0, 14.22, 17.31], [-8.0, 12.93, 17.31], [-8.0, 11.38, 19.31], [-6.0, 15.51, 19.31], [-5.99, 14.22, 21.28], [-7.99, 12.93, 21.31], [-7.96, 11.34, 23.29], [-5.99, 15.57, 23.28], [-5.99, 13.83, 24.84], [-7.92, 12.68, 25.42], [-4.01, 5.27, 7.74], [-2.0, 9.63, 7.16], [-2.0, 8.51, 9.25], [-4.0, 7.22, 9.3], [-4.0, 5.67, 11.34], [-2.0, 9.79, 11.29], [-2.0, 8.53, 13.31], [-4.0, 7.24, 13.31], [-4.0, 5.69, 15.31], [-2.0, 9.83, 15.31], [-2.0, 8.53, 17.31], [-4.0, 7.24, 17.31], [-4.0, 5.69, 19.31], [-2.0, 9.83, 19.31], [-2.01, 8.53, 21.28], [-3.99, 7.22, 21.32], [-4.02, 5.73, 23.39], [-2.0, 9.82, 23.29], [-2.01, 8.13, 24.91], [-4.03, 7.11, 25.54], [-4.01, 10.95, 7.74], [-6.0, 3.94, 7.16], [-2.0, 14.2, 9.25], [-4.0, 12.9, 9.3], [-4.0, 11.36, 11.34], [-6.0, 4.11, 11.29], [-2.0, 14.22, 13.31], [-4.0, 12.93, 13.31], [-4.0, 11.38, 15.31], [-6.0, 4.14, 15.31], [-2.0, 14.22, 17.31], [-4.0, 12.93, 17.31], [-4.0, 11.38, 19.31], [-6.0, 4.14, 19.31], [-2.02, 14.22, 21.28], [-4.01, 12.9, 21.35], [-3.99, 11.38, 23.43], [-6.07, 4.24, 23.23], [-2.09, 13.94, 24.82], [-4.01, 12.84, 25.56], [-8.01, 16.64, 7.74], [-10.0, 9.63, 7.16], [-10.0, 8.51, 9.25], [-0.0, 1.53, 9.3], [-8.0, 17.05, 11.34], [-10.0, 9.79, 11.29], [-10.0, 8.53, 13.31], [-0.0, 1.55, 13.31], [0.0, 0.0, 15.31], [-10.0, 9.83, 15.31], [-10.0, 8.53, 17.31], [-0.0, 1.55, 17.31], [0.0, 0.0, 19.31], [-10.0, 9.83, 19.31], [-10.0, 8.5, 21.26], [-0.02, 1.54, 21.34], [3.96, 11.36, 23.36], [-9.99, 9.84, 23.2], [-9.87, 8.64, 25.21], [0.01, 1.77, 25.25], [-0.01, 5.27, 7.74], [1.99, 9.63, 7.16], [2.0, 8.51, 9.25], [-0.0, 7.22, 9.3], [0.0, 5.67, 11.34], [2.0, 9.79, 11.29], [2.0, 8.53, 13.31], [-0.0, 7.24, 13.31], [-0.0, 5.69, 15.31], [2.0, 9.83, 15.31], [2.0, 8.53, 17.31], [-0.0, 7.24, 17.31], [-0.0, 5.69, 19.31], [2.0, 9.83, 19.31], [2.01, 8.53, 21.3], [0.0, 7.25, 21.29], [-0.0, 5.67, 23.27], [1.98, 9.8, 23.34], [2.04, 8.16, 25.05], [-0.01, 7.02, 25.38], [-0.01, 10.95, 7.74], [-2.0, 3.94, 7.16], [-2.0, 2.82, 9.25], [-0.0, 12.9, 9.3], [0.0, 11.36, 11.34], [-2.0, 4.11, 11.29], [-2.0, 2.84, 13.31], [0.0, 12.93, 13.31], [-0.0, 11.38, 15.31], [-2.0, 4.14, 15.31], [-2.0, 2.84, 17.31], [0.0, 12.93, 17.31], [-0.0, 11.38, 19.31], [-2.0, 4.14, 19.31], [-2.04, 2.83, 21.3], [-0.03, 12.9, 21.33], [0.0, 11.38, 23.38], [-2.03, 4.16, 23.28], [-2.19, 2.88, 25.26], [-0.1, 12.91, 25.38], [-0.8, 12.18, 48.84], [-0.91, 1.66, 48.28], [-5.63, 5.33, 47.56], [-6.07, 15.66, 47.65], [-3.19, 2.39, 47.0], [3.16, 10.87, 46.41], [-5.93, 3.3, 45.82], [-9.0, 6.03, 45.88], [0.9, 11.6, 45.11], [-11.16, 6.77, 44.56], [-4.65, 15.23, 43.23], [-4.69, 4.76, 42.59], [-6.86, 15.95, 41.99], [-1.86, 1.74, 41.85], [-7.03, 5.46, 41.33], [-4.63, 2.64, 40.73], [-9.79, 6.36, 40.2], [1.86, 11.12, 40.05], [-6.98, 3.33, 39.47], [-0.37, 11.82, 38.84], [-0.53, 1.42, 37.54], [-5.91, 15.6, 36.9], [-2.75, 2.14, 36.3], [-5.74, 5.0, 36.16], [-8.25, 16.3, 35.64], [-8.51, 5.89, 35.05], [1.0, 11.51, 34.51], [-6.02, 3.0, 34.37], [-10.86, 6.59, 33.78], [-4.25, 15.08, 33.15], [-4.47, 4.58, 31.88], [-1.81, 1.81, 31.23], [-6.65, 5.35, 30.57], [-6.83, 15.66, 30.34], [-4.18, 2.42, 29.96], [2.0, 10.88, 29.69], [-6.87, 3.33, 28.75], [-9.58, 6.03, 28.72], [-0.17, 11.51, 28.23], [0.01, 0.71, 27.52], [-3.47, 4.6, 48.84], [0.42, 5.46, 48.28], [-4.3, 9.12, 47.56], [-8.73, 8.08, 47.65], [-1.85, 6.19, 47.0], [0.49, 3.29, 46.41], [-4.6, 7.09, 45.82], [-7.67, 9.83, 45.88], [-1.77, 4.02, 45.11], [-9.82, 10.56, 44.56], [-7.31, 7.64, 43.23], [-3.36, 8.55, 42.59], [-9.53, 8.37, 41.99], [-0.53, 5.53, 41.85], [-5.7, 9.25, 41.33], [-3.3, 6.43, 40.73], [-8.45, 10.15, 40.2], [-0.81, 3.53, 40.05], [-5.64, 7.12, 39.47], [-3.04, 4.24, 38.84], [0.8, 5.21, 37.54], [-8.57, 8.02, 36.9], [-1.41, 5.94, 36.3], [-4.41, 8.79, 36.16], [-10.91, 8.72, 35.64], [-7.18, 9.69, 35.05], [-1.67, 3.93, 34.51], [-4.69, 6.79, 34.37], [-9.52, 10.38, 33.78], [-6.92, 7.5, 33.15], [-3.13, 8.23, 31.91], [-0.46, 5.32, 31.14], [-5.31, 9.07, 30.62], [-9.47, 8.05, 30.47], [-2.84, 6.25, 30.08], [-0.34, 3.24, 29.17], [-5.52, 7.06, 28.82], [-8.32, 9.7, 28.7], [-2.5, 4.01, 27.75], [1.57, 4.68, 27.24], [-2.14, 8.39, 48.84], [1.75, 9.25, 48.28], [-2.96, 12.92, 47.56], [-7.4, 11.87, 47.65], [-0.52, 9.98, 47.0], [1.82, 7.08, 46.41], [-3.27, 10.89, 45.82], [-6.34, 13.62, 45.88], [-0.44, 7.81, 45.11], [-8.49, 14.35, 44.56], [-5.98, 11.43, 43.23], [-2.02, 12.35, 42.59], [-8.2, 12.16, 41.99], [0.8, 9.33, 41.85], [-4.37, 13.04, 41.33], [-1.96, 10.22, 40.73], [-7.12, 13.94, 40.2], [0.53, 7.32, 40.05], [-4.31, 10.92, 39.47], [-1.7, 8.03, 38.84], [2.14, 9.0, 37.54], [-7.24, 11.81, 36.9], [-0.08, 9.73, 36.3], [-3.08, 12.58, 36.16], [-9.58, 12.51, 35.64], [-5.84, 13.48, 35.05], [-0.34, 7.72, 34.51], [-3.35, 10.58, 34.37], [-8.19, 14.17, 33.78], [-5.59, 11.29, 33.15], [-1.7, 12.33, 31.83], [0.88, 9.02, 31.3], [-3.93, 12.99, 30.55], [-8.2, 11.9, 30.26], [-1.59, 9.98, 30.03], [0.86, 7.13, 29.38], [-4.08, 10.78, 28.87], [-7.35, 13.72, 28.46], [-1.51, 7.94, 28.23], [2.27, 8.9, 27.65]], "relaxed_positions_A": [[-8.01, 5.27, 7.74], [-6.0, 9.63, 7.16], [-6.0, 8.51, 9.25], [-8.0, 7.22, 9.3], [-8.0, 5.67, 11.34], [-6.0, 9.79, 11.29], [-6.0, 8.53, 13.31], [-8.0, 7.24, 13.31], [-8.0, 5.69, 15.31], [-6.0, 9.83, 15.31], [-6.0, 8.53, 17.31], [-8.0, 7.24, 17.31], [-8.0, 5.69, 19.31], [-6.0, 9.83, 19.31], [-6.0, 8.5, 21.26], [-8.01, 7.21, 21.34], [-8.06, 5.8, 23.49], [-5.98, 9.79, 23.25], [-6.01, 8.17, 24.93], [-8.02, 7.19, 25.66], [-8.01, 10.95, 7.74], [-6.0, 15.31, 7.16], [-6.0, 14.2, 9.25], [-8.0, 12.9, 9.3], [-8.0, 11.36, 11.34], [-6.0, 15.48, 11.29], [-6.0, 14.22, 13.31], [-8.0, 12.93, 13.31], [-8.0, 11.38, 15.31], [-6.0, 15.51, 15.31], [-6.0, 14.22, 17.31], [-8.0, 12.93, 17.31], [-8.0, 11.38, 19.31], [-6.0, 15.51, 19.31], [-5.99, 14.23, 21.3], [-7.99, 12.93, 21.32], [-7.98, 11.33, 23.3], [-6.01, 15.55, 23.31], [-6.0, 13.79, 24.86], [-7.93, 12.64, 25.45], [-4.01, 5.27, 7.74], [-2.0, 9.63, 7.16], [-2.0, 8.51, 9.25], [-4.0, 7.22, 9.3], [-4.0, 5.67, 11.34], [-2.0, 9.79, 11.29], [-2.0, 8.53, 13.31], [-4.0, 7.24, 13.31], [-4.0, 5.69, 15.31], [-2.0, 9.83, 15.31], [-2.0, 8.53, 17.31], [-4.0, 7.24, 17.31], [-4.0, 5.69, 19.31], [-2.0, 9.83, 19.31], [-2.01, 8.53, 21.28], [-4.0, 7.21, 21.32], [-4.02, 5.73, 23.41], [-2.0, 9.82, 23.29], [-2.0, 8.13, 24.92], [-4.02, 7.12, 25.58], [-4.01, 10.95, 7.74], [-6.0, 3.94, 7.16], [-2.0, 14.2, 9.25], [-4.0, 12.9, 9.3], [-4.0, 11.36, 11.34], [-6.0, 4.11, 11.29], [-2.0, 14.22, 13.31], [-4.0, 12.93, 13.31], [-4.0, 11.38, 15.31], [-6.0, 4.14, 15.31], [-2.0, 14.22, 17.31], [-4.0, 12.93, 17.31], [-4.0, 11.38, 19.31], [-6.0, 4.14, 19.31], [-2.02, 14.22, 21.29], [-4.01, 12.89, 21.36], [-4.0, 11.37, 23.44], [-6.07, 4.23, 23.26], [-2.09, 13.9, 24.84], [-4.01, 12.81, 25.58], [-8.01, 16.64, 7.74], [-10.0, 9.63, 7.16], [-10.0, 8.51, 9.25], [-0.0, 1.53, 9.3], [-8.0, 17.05, 11.34], [-10.0, 9.79, 11.29], [-10.0, 8.53, 13.31], [0.0, 1.55, 13.31], [0.0, 0.0, 15.31], [-10.0, 9.83, 15.31], [-10.0, 8.53, 17.31], [0.0, 1.55, 17.31], [0.0, 0.0, 19.31], [-10.0, 9.83, 19.31], [-10.0, 8.5, 21.28], [-0.03, 1.52, 21.35], [3.94, 11.35, 23.39], [-10.0, 9.82, 23.22], [-9.91, 8.57, 25.21], [-0.07, 1.76, 25.27], [-0.01, 5.27, 7.74], [1.99, 9.63, 7.16], [2.0, 8.51, 9.25], [-0.0, 7.22, 9.3], [0.0, 5.67, 11.34], [2.0, 9.79, 11.29], [2.0, 8.53, 13.31], [0.0, 7.24, 13.31], [0.0, 5.69, 15.31], [2.0, 9.83, 15.31], [2.0, 8.53, 17.31], [0.0, 7.24, 17.31], [0.0, 5.69, 19.31], [2.0, 9.83, 19.31], [2.0, 8.53, 21.3], [-0.0, 7.24, 21.29], [-0.01, 5.68, 23.29], [1.98, 9.78, 23.34], [2.04, 8.13, 25.06], [-0.02, 7.02, 25.4], [-0.01, 10.95, 7.74], [-2.0, 3.94, 7.16], [-2.0, 2.82, 9.25], [-0.0, 12.9, 9.3], [0.0, 11.36, 11.34], [-2.0, 4.11, 11.29], [-2.0, 2.84, 13.31], [0.0, 12.93, 13.31], [0.0, 11.38, 15.31], [-2.0, 4.14, 15.31], [-2.0, 2.84, 17.31], [0.0, 12.93, 17.31], [0.0, 11.38, 19.31], [-2.0, 4.14, 19.31], [-2.04, 2.83, 21.3], [-0.03, 12.89, 21.33], [0.0, 11.37, 23.4], [-2.04, 4.17, 23.26], [-2.21, 2.91, 25.25], [-0.09, 12.91, 25.4], [-0.69, 12.2, 48.89], [-0.8, 1.69, 48.33], [-5.51, 5.36, 47.61], [-5.95, 15.68, 47.7], [-3.07, 2.42, 47.05], [3.27, 10.9, 46.46], [-5.82, 3.33, 45.87], [-8.88, 6.06, 45.93], [1.01, 11.63, 45.16], [-11.04, 6.79, 44.61], [-4.53, 15.25, 43.28], [-4.57, 4.78, 42.64], [-6.75, 15.97, 42.04], [-1.75, 1.77, 41.9], [-6.92, 5.48, 41.38], [-4.51, 2.66, 40.78], [-9.67, 6.38, 40.25], [1.98, 11.14, 40.1], [-6.86, 3.36, 39.52], [-0.25, 11.85, 38.89], [-0.41, 1.44, 37.59], [-5.79, 15.63, 36.95], [-2.63, 2.17, 36.35], [-5.63, 5.02, 36.21], [-8.13, 16.33, 35.69], [-8.39, 5.92, 35.1], [1.11, 11.53, 34.56], [-5.9, 3.02, 34.42], [-10.74, 6.61, 33.83], [-4.14, 15.1, 33.2], [-4.26, 4.54, 32.11], [-1.71, 1.8, 31.21], [-6.97, 5.37, 30.52], [-6.79, 15.62, 30.43], [-4.1, 2.54, 30.19], [2.06, 10.99, 29.62], [-6.84, 3.28, 28.84], [-9.05, 5.91, 29.19], [-0.17, 11.62, 28.23], [-0.01, 0.81, 27.55], [-3.35, 4.62, 48.89], [0.54, 5.48, 48.33], [-4.18, 9.15, 47.61], [-8.62, 8.1, 47.7], [-1.74, 6.21, 47.05], [0.61, 3.31, 46.46], [-4.48, 7.12, 45.87], [-7.55, 9.85, 45.93], [-1.65, 4.04, 45.16], [-9.71, 10.59, 44.61], [-7.2, 7.67, 43.28], [-3.24, 8.58, 42.64], [-9.41, 8.39, 42.04], [-0.41, 5.56, 41.9], [-5.58, 9.28, 41.38], [-3.18, 6.45, 40.78], [-8.34, 10.17, 40.25], [-0.69, 3.56, 40.1], [-5.53, 7.15, 39.52], [-2.92, 4.26, 38.89], [0.92, 5.24, 37.59], [-8.46, 8.04, 36.95], [-1.3, 5.96, 36.35], [-4.29, 8.81, 36.21], [-10.8, 8.74, 35.69], [-7.06, 9.71, 35.1], [-1.55, 3.95, 34.56], [-4.57, 6.81, 34.42], [-9.41, 10.4, 33.83], [-6.8, 7.52, 33.2], [-3.08, 8.32, 32.04], [-0.37, 5.45, 31.33], [-5.3, 9.04, 30.78], [-9.48, 8.18, 30.56], [-2.82, 6.16, 30.48], [-0.23, 3.17, 28.92], [-5.56, 7.05, 28.97], [-8.31, 9.72, 28.72], [-2.41, 4.12, 27.69], [1.57, 4.66, 27.24], [-2.02, 8.41, 48.89], [1.87, 9.27, 48.33], [-2.85, 12.94, 47.61], [-7.28, 11.89, 47.7], [-0.4, 10.0, 47.05], [1.94, 7.11, 46.46], [-3.15, 10.91, 45.87], [-6.22, 13.64, 45.93], [-0.32, 7.83, 45.16], [-8.37, 14.38, 44.61], [-5.86, 11.46, 43.28], [-1.91, 12.37, 42.64], [-8.08, 12.18, 42.04], [0.92, 9.35, 41.9], [-4.25, 13.07, 41.38], [-1.85, 10.24, 40.78], [-7.0, 13.96, 40.25], [0.64, 7.35, 40.1], [-4.19, 10.94, 39.52], [-1.59, 8.05, 38.89], [2.25, 9.03, 37.59], [-7.12, 11.83, 36.95], [0.04, 9.75, 36.35], [-2.96, 12.61, 36.21], [-9.46, 12.53, 35.69], [-5.73, 13.5, 35.1], [-0.22, 7.74, 34.56], [-3.24, 10.61, 34.42], [-8.07, 14.2, 33.83], [-5.47, 11.31, 33.2], [-1.61, 12.33, 31.91], [0.9, 9.2, 31.33], [-3.88, 12.97, 30.68], [-8.15, 11.94, 30.26], [-1.56, 10.04, 29.97], [0.77, 7.21, 29.53], [-4.05, 10.79, 28.96], [-7.34, 13.78, 28.46], [-1.54, 7.92, 28.33], [2.3, 8.95, 27.62]], "largest_force_eV_per_A": 0.025}, "run_times": ["structure search with the learned potential PET-MAD and D3 (260 atoms): 787 s on 16 vCPUs (AMD EPYC).", "r²SCAN+rVV10 potentials and edges of a bulk crystal in our DFT code, 2 runs (4 to 10 atoms): 5 to 6 s each on 16 vCPUs (AMD EPYC).", "HSE06 band edges of a bulk crystal in our DFT code, 2 runs (4 to 10 atoms): 7 to 19 s each on 16 vCPUs (AMD EPYC).", "r²SCAN+rVV10 relaxation of a slab in our DFT code, 5 runs (120 to 260 atoms): 147 to 2,153 s each on 16 vCPUs (AMD EPYC, Intel Xeon).", "r²SCAN+rVV10 single point of a slab in our DFT code, 5 runs (120 to 260 atoms): 53 to 348 s each on 16 vCPUs (AMD EPYC, Intel Xeon)."]}